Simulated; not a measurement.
{"property": "nucleation of a metal on a surface: a small cluster, flat against heaped", "metal": "Ni", "atoms": 2, "substrate": "monolayer 1T-PtSe₂", "series": ["Ni clusters on monolayer 1T-PtSe₂, by the number of atoms", "Clusters of 2 atoms on monolayer 1T-PtSe₂, by the metal", "Clusters of 2 Ni atoms, by the substrate"], "slab": "It's one free-standing layer. Its cell has 48 atoms.", "method": "Plane-wave PAW DFT, with a dipole correction, a 2×2 k-mesh and 0.03 eV of Gaussian smearing, from which the energies are extrapolated to none. r²SCAN+rVV10 (cutoff 570 eV) chose the structures. PBEsol (420 eV) and rev-vdW-DF2 (420 eV) relaxed those again wherever they give a value, with no wider search. Each of these has its own lattice constant. HSE06+D3(BJ) (420 eV) gives single points on r²SCAN+rVV10's structures. In the DFT code each final energy had a search for lower electronic states with collinear spins, which doesn't try every magnetic order. There is no spin–orbit, zero-point or thermal term, and no vibrations were calculated. The free atom is in each method's lowest state, which needn't be the real atom's.", "search": "The learned potentials PET-MAD-S v1.6.0 and PET-OMat-S v1.0.0 (with D3) and a third one relaxed 350 random, grown and altered starts, and any that split or came within 4.3 Å of its periodic image was dropped. r²SCAN+rVV10 at 450 eV on a 1×1 k-mesh shifted off Γ began to relax 17 of their low structures, and went on with 7, of which 4 had the full settings. A potential also chose some of the relaxations' steps, but every structure here ends on DFT's own forces (at most 0.06 eV/Å, or 0.08 in the other relaxed methods).", "definitions": "A cluster is heaped if an atom sits on top of others, or stands over 1.2 Å above one and clearly further from the slab, so an upright one counts. Any other is called flat, and can be tilted, puckered or even three-dimensional. Either may be a saddle. One under which a bond of the slab has parted counts apart, as reacted. Reactions, alloying and defects weren't searched for. But for their difference, the energies are of the lower of flat and heaped, and a positive binding is a gain.", "known_errors": "This method missed our own marks against measurements. In r²SCAN+rVV10, dimers' binding on metals had a median error of 47% (0.09 eV; always guessing the measured median gives 34%), too strong in 6 of 14, with the right sign in 10 of 11 changes over 0.1 eV. Lone atoms' binding, nearly all on metals, had a median error of 26% (0.53 eV; always guessing the measured median gives 15%), too strong in 21 of 26, with the right sign in 48 of 62 changes over 0.1 eV. Whether the flat cluster of six is the lower gave the observed wetting in 50 of 59 pairs, and wrongly said 'wets' in 9 and 'does not wet' in 0, while guessing that metals alone are wetted gets 50. No nitride, silica or passivated face was among these. A search of twice the effort from another seed, on 25 random pairs of this sort, ended over 0.1 eV lower for 8 of 129 structures and as much higher for 1 (by at most 1.2 eV, or 11% of that one's binding against free atoms). It found 6 forms that the first hadn't, and missed 3. With a denser mesh (and a metal one layer thicker) or a wider sheet, the binding per atom of 12 clusters of four against free atoms moved by at most 0.09 eV (2%). Heaped less flat moved by at most 0.11 eV (10% of its mean size), but for one case whose new search missed the lowest heap, by 2.0 eV.", "doubts": ["Some of these results are doubtful; see the notes after them."], "energies_eV": {"heaped less flat, for the whole cluster (positive if flat is lower)": {"r²SCAN+rVV10": 0.83, "PBEsol": 0.91, "HSE06+D3(BJ)": 0.51}, "binding per atom, against lone adatoms": {"r²SCAN+rVV10": 0.02, "PBEsol": -0.03, "rev-vdW-DF2": 0.06, "HSE06+D3(BJ)": 0.27}, "binding of the last atom, against a lone adatom": {"r²SCAN+rVV10": 0.05, "PBEsol": -0.06, "rev-vdW-DF2": 0.12, "HSE06+D3(BJ)": 0.53}, "energy per atom over the bulk metal": {"r²SCAN+rVV10": 2.11, "PBEsol": 1.92, "rev-vdW-DF2": 1.87}, "binding per atom, against free atoms": {"r²SCAN+rVV10": 2.73, "PBEsol": 3.54, "rev-vdW-DF2": 3.01, "HSE06+D3(BJ)": 1.89}}, "agreement_on_the_sign": {"heaped less flat, for the whole cluster (positive if flat is lower)": "all 3 methods agree", "binding per atom, against lone adatoms": "too close to tell, as a value is within 0.04 eV of zero"}, "changes_of_form": ["In rev-vdW-DF2 the heaped cluster became flat."], "reacted_over_the_lowest_intact_in_r²SCAN+rVV10_eV": -1.05, "structures_in_r²SCAN+rVV10": {"surface_cell_ang": [[14.74, 0.0], [7.37, 12.76]], "flat": {"shape": "a line", "raised_atoms": 0, "distances_between_neighbours_ang": [2.53], "each_atom's_nearest_in_the_slab_ang": ["Se 2.25, Se 2.27, Se 2.41", "Se 2.17, Se 2.22"], "heights_over_the_clean_slab's_highest_atom_but_H_ang": [1.04, 1.17], "largest_move_of_a_slab_atom_but_H_ang": 0.26, "bader_charge_e": 0.52, "atoms'_Hirshfeld_moments_muB": [0.0, 0.0], "moment_of_the_cell_muB": 0.0, "highest_filled_and_lowest_empty_level_on_the_mesh_from_the_vacuum_eV": [-4.94, -4.67], "binding_within_the_cluster_lifted_off_and_frozen_eV": 1.68, "binding_of_that_frozen_cluster_to_the_slab_eV": 3.79, "distance_to_its_periodic_image_ang": 12.2, "atoms_from_its_middle_ang": ["Ni 0.79 0.99 -0.06", "Ni -0.79 -0.99 0.06"], "nearest_slab_atoms_ang": ["Se 0.99 -0.97 -1.17", "Se -2.71 -0.99 -1.05", "Se -0.84 2.11 -1.17", "Se 2.67 2.08 -1.09", "Pt 0.94 1.08 -2.69", "Pt -0.91 -2.13 -2.48"]}, "heaped": {"shape": "a line", "raised_atoms": 1, "distances_between_neighbours_ang": [2.27], "each_atom's_nearest_in_the_slab_ang": ["Se 2.19", "Se 2.25, Se 2.26, Se 2.32"], "heights_over_the_clean_slab's_highest_atom_but_H_ang": [2.19, 0.5], "largest_move_of_a_slab_atom_but_H_ang": 0.24, "bader_charge_e": 0.51, "atoms'_Hirshfeld_moments_muB": [0.8, 0.4], "moment_of_the_cell_muB": 1.5, "work_function_eV": 4.48, "binding_within_the_cluster_lifted_off_and_frozen_eV": 1.97, "binding_of_that_frozen_cluster_to_the_slab_eV": 2.67, "distance_to_its_periodic_image_ang": 13.5, "atoms_from_its_middle_ang": ["Ni 0.02 0.76 0.84", "Ni -0.02 -0.76 -0.84"], "nearest_slab_atoms_ang": ["Se -0.03 1.54 -1.20", "Se 1.91 -1.87 -1.15", "Se -1.97 -1.86 -1.15", "Pt -0.03 -2.87 -2.56", "Pt 1.83 0.35 -2.57", "Pt -1.90 0.35 -2.56", "Se -0.03 -0.72 -3.86"]}, "reacted": {"shape": "a line", "distances_between_neighbours_ang": [2.74], "each_atom's_nearest_in_the_slab_ang": ["Se 2.22, Se 2.29, Se 2.42", "Se 2.18, Pt 2.48, Se 2.49"], "heights_over_the_clean_slab's_highest_atom_but_H_ang": [0.21, 0.25], "slab_bonds_parted": {"Pt–Se": 1}, "largest_move_of_a_slab_atom_but_H_ang": 1.16, "bader_charge_e": 0.76, "atoms'_Hirshfeld_moments_muB": [-0.1, 0.2], "moment_of_the_cell_muB": 0.0, "highest_filled_and_lowest_empty_level_on_the_mesh_from_the_vacuum_eV": [-5.12, -4.77], "distance_to_its_periodic_image_ang": 12.0, "atoms_from_its_middle_ang": ["Ni 0.78 1.13 -0.02", "Ni -0.78 -1.13 0.02"], "nearest_slab_atoms_ang": ["Se -1.30 0.88 0.70", "Se 2.86 0.17 -0.11", "Se 0.92 3.54 -0.07", "Pt 1.06 -0.86 -1.62", "Se 0.92 -2.94 -0.18", "Pt -2.73 -0.80 -1.54", "Se -2.68 -2.89 -0.19", "Pt -0.96 2.53 -1.42", "Se 0.90 1.37 -2.70", "Pt 2.78 2.43 -1.45", "Se -0.88 -1.81 -2.89", "Pt -0.89 -3.97 -1.59"]}}, "states_in_HSE06+D3(BJ)": {"flat": {"moment_of_the_cell_muB": 0.0, "highest_filled_and_lowest_empty_level_on_the_mesh_from_the_vacuum_eV": [-4.64, -4.42]}, "heaped": {"moment_of_the_cell_muB": 1.5, "work_function_eV": 4.33}, "clean slab": {"band_edges_from_the_vacuum_on_a_3x3_mesh_through_Gamma_eV": [-6.08, -4.12]}, "D3's_part_of_heaped_less_flat_which_can_jump_with_coordination_eV": 0.09}, "lone_adatom": {"binding_against_the_free_atom_eV": {"r²SCAN+rVV10": 2.71, "PBEsol": 3.57, "rev-vdW-DF2": 2.95, "HSE06+D3(BJ)": 1.62}, "in_r²SCAN+rVV10": {"each_atom's_nearest_in_the_slab_ang": ["Se 2.24, Se 2.24, Se 2.24"], "heights_over_the_clean_slab's_highest_atom_but_H_ang": [0.22], "largest_move_of_a_slab_atom_but_H_ang": 0.21, "bader_charge_e": 0.39, "atoms'_Hirshfeld_moments_muB": [0.0], "moment_of_the_cell_muB": 0.0, "highest_filled_and_lowest_empty_level_on_the_mesh_from_the_vacuum_eV": [-5.21, -4.69]}}, "free_atom's_unpaired_electrons": {"r²SCAN+rVV10": 2.0, "PBEsol": 2.0, "rev-vdW-DF2": 2.0, "HSE06+D3(BJ)": 2.0}, "bulk_metal_cohesive_energy_eV": {"r²SCAN+rVV10": 4.85, "PBEsol": 5.46, "rev-vdW-DF2": 4.88}, "clean_slab_in_r²SCAN+rVV10": {"band_edges_from_the_vacuum_on_a_3x3_mesh_through_Gamma_eV": [-5.95, -4.36]}, "notes_on_the_results": {"doubts": ["With 2 Ni a reacted structure lies lower in r²SCAN+rVV10, so the intact ones that the energies use are only metastable.", "The program questioned the state or energy of the free atom in rev-vdW-DF2 (unfinished_search)."]}, "run_times": ["relaxations with a learned potential, and not DFT, 6 runs (49 to 50 atoms): 1 to 19 s each on one shared H100.", "search for a cluster's structures on the learned potential PET-MAD-S v1.6.0, 2 runs (49 to 50 atoms): 91 to 294 s each on 8 vCPUs (AMD EPYC).", "search for a cluster's structures on the learned potential PET-OMat-S v1.0.0, 2 runs (49 to 50 atoms): 84 to 161 s each on 8 vCPUs (AMD EPYC).", "r²SCAN+rVV10 points of a first look at a cluster, in the DFT code, 13 runs (49 to 50 atoms): 162 to 754 s each on 8 vCPUs (AMD EPYC, AMD EPYC 9755, Intel Xeon).", "r²SCAN+rVV10 points of a first look at a cluster (first steps chosen on PET-MAD-S v1.6.0, corrected to them), in the DFT code, 6 runs (49 to 50 atoms): 166 to 435 s each on 8 vCPUs (AMD EPYC, AMD EPYC 9755, Intel Xeon).", "r²SCAN+rVV10 points of a first look at a cluster (first steps chosen on PET-OMat-S v1.0.0, corrected to them), in the DFT code, 5 runs (49 to 50 atoms): 152 to 243 s each on 8 vCPUs (AMD EPYC, AMD EPYC 9755).", "r²SCAN+rVV10 points that relax a cluster, in the DFT code, 6 runs (49 to 50 atoms): 61 to 361 s each on 8 vCPUs (AMD EPYC, Intel Xeon).", "r²SCAN+rVV10 points that relax a cluster (first steps chosen on PET-OMat-S v1.0.0, corrected to them), in the DFT code, 2 runs (50 atoms): 267 to 1,909 s each on 8 vCPUs (AMD EPYC, Intel Xeon).", "r²SCAN+rVV10 points that relax a cluster, with the search for lower states, in the DFT code, 4 runs (49 to 50 atoms): 403 to 1,936 s each on 16 vCPUs (AMD EPYC, Intel Xeon).", "r²SCAN+rVV10 points that relax a cluster, with the search for lower states (first steps chosen on PET-OMat-S v1.0.0, corrected to them), in the DFT code (50 atoms): 1,696 s on 16 vCPUs (Intel Xeon).", "PBEsol points that relax a cluster, with the search for lower states, in the DFT code, 2 runs (50 atoms): 148 to 305 s each on 16 vCPUs (AMD EPYC).", "rev-vdW-DF2 points that relax a cluster, with the search for lower states, in the DFT code, 3 runs (50 atoms): 158 to 2,595 s each on 16 vCPUs (AMD EPYC, Intel Xeon).", "HSE06+D3(BJ) single point of a cluster on its slab, with the search for lower states, in the DFT code, 2 runs (50 atoms): 110 to 247 s each on one H100.", "r²SCAN+rVV10 single points of a cluster lifted off its slab, with the search for lower states, in the DFT code, 2 runs (2 atoms): 341 to 346 s each on 8 vCPUs (AMD EPYC).", "r²SCAN+rVV10 scan of a sheet's lattice constant in the DFT code (3 atoms): 21 s on 8 vCPUs (AMD EPYC).", "r²SCAN+rVV10 relaxation of a clean slab (48 atoms): 205 s on 16 vCPUs (AMD EPYC).", "test of whether clusters break a slab's bonds, on the learned potential PET-MAD-S v1.6.0 (52 atoms): 102 s on 4 vCPUs (AMD EPYC).", "test of whether clusters break a slab's bonds, on the learned potential PET-OMat-S v1.0.0 (52 atoms): 134 s on 4 vCPUs (AMD EPYC).", "drawing of a cluster's random starts, 14 runs (49 to 54 atoms): 2 to 4 s each on 4 vCPUs (AMD EPYC, Intel Xeon).", "r²SCAN+rVV10 points that relax a cluster (first steps chosen on PET-MAD-S v1.6.0, corrected to them), in the DFT code (49 atoms): 53 s on 8 vCPUs (AMD EPYC).", "r²SCAN+rVV10 points that relax a cluster, with the search for lower states (first steps chosen on PET-MAD-S v1.6.0, corrected to them), in the DFT code (49 atoms): 401 s on 16 vCPUs (AMD EPYC).", "PBEsol scan of a sheet's lattice constant in the DFT code (3 atoms): 13 s on 8 vCPUs (AMD EPYC).", "PBEsol relaxation of a clean slab, 2 runs (48 atoms): 14 to 170 s each on 16 vCPUs (AMD EPYC, Intel Xeon).", "PBEsol points that relax a cluster, with the search for lower states (first steps chosen on PET-MAD-S v1.6.0, corrected to them), in the DFT code (49 atoms): 191 s on 16 vCPUs (AMD EPYC).", "rev-vdW-DF2 scan of a sheet's lattice constant in the DFT code (3 atoms): 20 s on 8 vCPUs (AMD EPYC).", "rev-vdW-DF2 relaxation of a clean slab, 2 runs (48 atoms): 17 to 191 s each on 16 vCPUs (AMD EPYC, Intel Xeon).", "rev-vdW-DF2 points that relax a cluster, with the search for lower states (first steps chosen on PET-MAD-S v1.6.0, corrected to them), in the DFT code (49 atoms): 151 s on 16 vCPUs (AMD EPYC).", "HSE06+D3(BJ) single point of a cluster on its slab, with the search for lower states, in the DFT code (49 atoms): 3,238 s on 32 vCPUs (Intel Xeon).", "r²SCAN+rVV10 single point of a clean slab, with the search for lower states, in the DFT code (48 atoms): 186 s on 16 vCPUs (AMD EPYC).", "r²SCAN+rVV10 states of a free atom in the DFT code (1 atoms): 123 s on 8 vCPUs (AMD EPYC).", "r²SCAN+rVV10 relaxation of a bulk metal in the DFT code (1 atoms): 11 s on 8 vCPUs (AMD EPYC).", "r²SCAN+rVV10 single point of a clean slab, for its band edges, in the DFT code (48 atoms): 9 s on one H200.", "PBEsol single point of a clean slab, with the search for lower states, in the DFT code (48 atoms): 60 s on 16 vCPUs (AMD EPYC).", "PBEsol states of a free atom in the DFT code (1 atoms): 58 s on 8 vCPUs (AMD EPYC).", "PBEsol relaxation of a bulk metal in the DFT code (1 atoms): 9 s on 8 vCPUs (AMD EPYC).", "rev-vdW-DF2 single point of a clean slab, with the search for lower states, in the DFT code (48 atoms): 66 s on 16 vCPUs (AMD EPYC).", "rev-vdW-DF2 states of a free atom in the DFT code (1 atoms): 288 s on 8 vCPUs (AMD EPYC).", "rev-vdW-DF2 relaxation of a bulk metal in the DFT code (1 atoms): 9 s on 8 vCPUs (AMD EPYC).", "HSE06+D3(BJ) single point of a clean slab, with the search for lower states, in the DFT code (48 atoms): 43 s on one H200.", "HSE06+D3(BJ) states of a free atom in the DFT code (1 atoms): 130 s on 8 vCPUs (AMD EPYC).", "HSE06+D3(BJ) single point of a clean slab, for its band edges, in the DFT code (48 atoms): 16 s on one H200."]}